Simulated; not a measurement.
{"reaction": "Nb(CH3)3Cl2 + SiCl2 → Nb(SiCl2CH3)(CH3)2Cl2", "what": "Insertion in the gas: SiCl2 inserts into the Nb–CH3 bond.", "about": "One reaction of two uncharged molecules in the gas. The first is a precursor for atomic layer or chemical vapour deposition, a fragment of one or the product of its earlier exchanges, and the other a co-reactant, etchant, by-product or radical that it may meet. Such reactions run where doses overlap, and are only analogues of those on a surface. The reaction was listed by rule, so the same pair may react faster in another way, and its molecules may never have been made. Each is taken as a monomer, though some, such as BH3 and many of Al's, dimerise. Formulas show which atoms are joined, and no multiple bonds.", "method": {"program": "PySCF 2.15.1, in Gaussian basis sets with density fitting. Elements beyond Kr have scalar-relativistic core potentials, and lighter ones no relativity.", "search": "The learned potential OrbMol-v2 searched each molecule's shapes, conformers and spins. It sought the path from random guesses with the bonds half made, and by drawing the free molecules together, and followed each saddle down on both sides. Isomers of one complex are taken to interconvert freely.", "structures": "The lowest few forms of each molecule and the lowest path's saddles were relaxed in ωB97X-D3(BJ), in def2-TZVP with def2-SVP on C and H. So were that path's intermediates, and the reactants' complex and the deepest one where the potential binds them by over 34 kJ/mol, in one whole spin. That functional also gave the harmonic vibrations (by finite differences), the dipoles, the Mayer bond orders and the Hirshfeld charges, whose free atoms are spherical, spin-restricted Hartree–Fock ones.", "energies": "Single points on those structures in def2-TZVPD, with no counterpoise correction. ωB97M-V is the main method, and each molecule has the spin that is lowest in it. Open shells are unrestricted, and so is a singlet saddle, pair's complex or molecule with a partly filled d shell, where ωB97X-D3(BJ) finds that lower. Those states were tested for stability only in that functional, from which the others start. The d⁰ molecules of Cr, Ru and Os were tested too, unless a doubt says otherwise, but are taken as open shells only where all four functionals prefer that by 8 kJ/mol or more, since exact exchange favours it. Other singlet molecules are restricted and untested. r²SCAN has no exact exchange, and usually puts barriers too low. Spin–orbit coupling is left out, but for the levels of free O, OH and halogen atoms, which are from separate first-order PBE0 runs in our DFT code.", "CCSD(T)": "On restricted Hartree–Fock orbitals with a frozen core, in def2-TZVPP, plus MP2's change on going to def2-QZVPP. It isn't extrapolated to a complete basis. Transition metals' outer s and p shells, and the d shells of Ga to Br and In to I, are correlated in these valence bases with no counterpoise correction, which overbinds their saddles and complexes (by up to 26 kJ/mol, or 39%, in a few tests in MP2).", "thermal_terms": "Ideal gases at 1 bar, of rigid rotors with unscaled harmonic vibrations, each in one conformer. The entropy of modes under about 100 cm⁻¹ is damped by Grimme's formula. All the methods share these terms.", "rates": "Transition-state theory from the free reactants over each saddle, with Eckart's tunnelling. That is in series with their meeting, as hard spheres 5 Å across, and with the products' parting, by detailed balance with such a meeting (or for a single product, with its falling apart at kT/h). They're forward rates, in the limit of high pressure, with any complex in a steady state. An error of 10 kJ/mol changes one eightfold at 300 °C. The shared entropies' error can be tenfold too, and isn't in the spread."}, "known_errors": ["Against measurements on small molecules, ωB97M-V missed three of our five marks. Its reaction enthalpies are off by 7 kJ/mol on average (8%) in 27 cases with no transition metal, which passed, and by 20 (24%) in 14 with one, which missed. Its 16 rates of abstraction are off threefold on average, which passed. Its 12 other rates are off twentyfold, and their changes between like cases by 106%, which missed. The worst are its only two of transition metals: Ti(NMe2)4 with NH3 is ten million times too slow, for no known reason, and Fe(CO)4 with H2, which changes spin, 20,000 times too fast. Its 20 activation energies are off by 7 kJ/mol (42%), which missed. In that order CCSD(T), which lacks that Ti case, is off by 6%, 16%, elevenfold, eightfold and 21%. Four more cases have no calculated rate. Nearly all the rates are of silanes and germanes, and none is of Mo, W, Ru, Rh or Ir, nor of an exchange between centres, a silylation, an addition to an oxo or a transfer of O.", "In 47 random cases with a rate, most of them small, a separate search from other random starts gave one over ten times higher in 1 (2%), by 300,000 times, and over ten times lower in 2.", "DFT refines only the potential's lowest saddle for a stage, unless that fails. "], "molecules": {"Nb(CH3)3Cl2": {"spin": "singlet", "reacting_bonds": ["Nb–C 2.13 Å, order 1.13"], "charges_e": ["Nb +0.79"], "dipole_D": 0.05, "symmetry_number": 6}, "SiCl2": {"spin": "singlet", "dipole_D": 0.89, "symmetry_number": 2}, "Nb(SiCl2CH3)(CH3)2Cl2": {"spin": "singlet", "reacting_bonds": ["Nb–Si 2.58 Å, order 0.93", "Si–C 1.86 Å, order 1.18"], "charges_e": ["Nb +0.66", "Si +0.19"], "dipole_D": 2.75, "symmetry_number": 1}}, "the_parted_bond_in_the_product": "Nb–C 3.94 Å, order 0.00", "reaction_enthalpy_at_298_K_kJ_mol": {"ωB97M-V": -169.1, "PW6B95-D3(BJ)": -179.9, "PBE0-D3(BJ)": -192.8, "r²SCAN-D4": -187.7, "CCSD(T)": -177.4, "range": "23.7 kJ/mol, 13% of their mean size", "signs": "agree"}, "of_which_zero_point_kJ_mol": 8.8, "reaction_entropy_at_298_K_J_mol_K": -166.1, "ωB97M-V_reaction_free_energy_at_1_bar_kJ_mol": {"100 °C": -106.7, "200 °C": -89.6, "300 °C": -72.7, "400 °C": -55.9}, "paths": [{"whole_spin": "singlet", "tries": 128, "path": "The lowest found. A lower one may exist.", "stages": [{"saddle_between": "the reactants' complex and the product, by descents in DFT", "imaginary_mode_cm-1": "50i", "enthalpy_over_the_free_reactants_at_298_K_kJ_mol": {"ωB97M-V": 9.9, "PW6B95-D3(BJ)": 6.4, "PBE0-D3(BJ)": 7.6, "r²SCAN-D4": 15.2, "CCSD(T)": 12.0, "range": "8.8 kJ/mol, 86% of their mean size", "signs": "agree"}, "of_which_zero_point_kJ_mol": 5.5, "entropy_at_298_K_J_mol_K": -169.0, "parting": ["Nb–C 2.15 Å, order 1.10"], "forming": ["Nb–Si 3.99 Å, order 0.03", "Si–C 3.53 Å, order 0.00"], "charge_on_the_first_reactants_atoms_e": 0.01, "structure_Å": "Nb 0.00 0.00 0.00; C -0.08 -0.31 -2.12; H -1.13 -0.55 -2.35; H 0.56 -1.16 -2.41; H 0.22 0.59 -2.69; C 2.10 -0.14 -0.46; H 2.45 0.65 -1.15; H 2.28 -1.12 -0.94; H 2.70 -0.08 0.46; C 0.80 1.59 1.21; H 1.36 1.04 1.99; H -0.02 2.14 1.68; H 1.50 2.30 0.74; Cl -1.85 1.38 -0.33; Cl -0.40 -1.88 1.20; Cl 2.53 3.88 -1.47; Si 0.48 3.58 -1.69; Cl -0.25 4.92 -0.29"}], "lowest_complexes_found": [{"what": "the reactants' complex", "enthalpy_over_the_free_reactants_at_298_K_kJ_mol": {"ωB97M-V": -17.5, "PW6B95-D3(BJ)": -23.6, "PBE0-D3(BJ)": -23.5, "r²SCAN-D4": -17.1, "range": "6.5 kJ/mol, 32% of their mean size", "signs": "agree"}, "entropy_at_298_K_J_mol_K": -173.6, "parting": ["Nb–C 2.13 Å, order 1.15"], "forming": ["Nb–Si 3.76 Å, order 0.04", "Si–C 4.03 Å, order 0.00"], "other_bonds_between_the_two": ["Nb–Cl 2.81 Å, order 0.41", "Cl–Si 2.37 Å, order 0.59"], "charge_on_the_first_reactants_atoms_e": 0.1}]}], "rates": {"°C": [100, 200, 300, 400], "log10_rate_constant_cm3_per_molecule_and_s": {"ωB97M-V": [-16.7, -16.3, -16.0, -15.8], "PW6B95-D3(BJ)": [-16.2, -15.9, -15.7, -15.5], "PBE0-D3(BJ)": [-16.4, -16.0, -15.8, -15.6], "r²SCAN-D4": [-17.5, -16.9, -16.5, -16.2], "CCSD(T)": [-17.0, -16.5, -16.2, -15.9], "range": [1.3, 1.0, 0.8, 0.7]}, "ωB97M-V_log10_chance_per_collision": [-7.1, -6.8, -6.5, -6.3], "ωB97M-V_limited_at_300_°C_by": "a saddle", "ωB97M-V_tunnelling_factor_at_the_highest_saddle": [1.0, 1.0, 1.0, 1.0]}, "doubts": ["A single product has to lose its energy in collisions, so at a reactor's low pressure the rate can be far lower, or the product may fall apart in another way.", "Some of these results are doubtful; see the notes after them."], "notes_on_the_results": {"doubts": ["DFT didn't confirm the potential's lowest saddle for a stage of the singlet path, so the one given is from its next, which was up to 39 kJ/mol higher."]}, "run_times": ["search over shapes, conformers and spins, with the learned potential OrbMol-v2, 3 runs (3 to 18 atoms): 10 to 86 s each on 4 vCPUs (AMD EPYC).", "ωB97X-D3(BJ) relaxations and vibrations, and single points in four functionals, in PySCF (15 atoms): 662 s on 8 vCPUs (AMD EPYC).", "ωB97X-D3(BJ) relaxations and vibrations, and single points in four functionals, in PySCF (3 atoms): 74 s on 4 vCPUs (AMD EPYC).", "ωB97X-D3(BJ) relaxations and vibrations, and single points in four functionals, in PySCF (18 atoms): 2,011 s on 16 vCPUs (AMD EPYC).", "search for a reaction's path, with the learned potential OrbMol-v2, 2 runs (18 atoms): 290 to 495 s each on 16 vCPUs (AMD EPYC, Intel Xeon).", "ωB97X-D3(BJ) saddle search and vibrations, and single points in four functionals, in PySCF (18 atoms): 10,874 s on 16 vCPUs (AMD EPYC).", "ωB97X-D3(BJ) relaxation of a complex, its vibrations, and single points in four functionals, in PySCF (18 atoms): 1,259 s on 16 vCPUs (AMD EPYC).", "CCSD(T) in a triple-zeta basis, and MP2 in that and a quadruple-zeta one, in PySCF, 2 runs (18 atoms): 7,443 to 7,523 s each on 32 vCPUs (AMD EPYC, Intel Xeon).", "CCSD(T) in a triple-zeta basis, and MP2 in that and a quadruple-zeta one, in PySCF (15 atoms): 2,659 s on 16 vCPUs (Intel Xeon).", "CCSD(T) in a triple-zeta basis, and MP2 in that and a quadruple-zeta one, in PySCF (3 atoms): 32 s on 4 vCPUs (AMD EPYC)."]}